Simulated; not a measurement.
{"material": "P6₃mc CdSe(11-20) on I-42m Cu₂ZnGeSe₄(101)", "family": "junctions of semiconductors and insulators", "design": {"substrate": "Cu2ZnGeSe4", "film": "CdSe", "fit": 1}, "method": "One abrupt interface between two stoichiometric slabs in vacuum, at 0 K, with the film strained to the substrate. Indices are on the axes of each space group's standard setting. Each crystal was relaxed beforehand in r²SCAN+rVV10 in VASP. The learned potential PET-MAD ranked its faces and endings, and with D3 chose the arrangement, and but for magnetic metals and some other magnets set the film's thinning and inner displacements and each slab's far face, which DFT holds as they are. r²SCAN+rVV10 in our DFT code (PAW, 480 eV, dipole correction) relaxed up to 6 Å on each side of the interface, and the same atoms of each slab alone, for up to three pairs of endings. The values are those of the pair with the highest work of separation less the cost of its two cuts, which is the potential's less what the bare slabs gain in DFT. Band edges are those of the unstrained bulk crystals in HSE06, plus any spin–orbit shift from r²SCAN in VASP, lined up by the atoms' potentials in each slab's middle, and followed to the interface along any field there.", "check_against_measurements": {"summary": "The valence offsets were compared with published measurements on 103 pairs, whatever face was measured, and the conduction offsets on 40, many of them derived from measured gaps. They were 0.91 and 0.93 eV off (root mean square). Half of the valence offsets were within 0.38 eV, but 19 missed by over 1 eV, and the worst by 3.9 eV. Sorted afterwards, those with a face that is said to be made neutral by a partly filled plane, or with a warning of a field, did no better than predicting no change, and those with a gap of over 6 eV were about 1.2 eV off. The work and the dipole are unchecked. About a fifth of the library was added after this comparison: most of its magnets, ordered alloys and semimetals, every crystal of over 24 atoms, and those with Pr, Nd or a noble gas.", "properties": {"valence offset": {"bar": "missed, with a mean error in a change of 0.92 eV, against a bar of 0.35 and 1.76 for predicting no change", "least_change_taken_as_resolved": "0.95 eV"}, "conduction offset": {"bar": "missed, with a mean error in a change of 0.70 eV, against a bar of 0.35 and 1.42 for predicting no change", "least_change_taken_as_resolved": "0.95 eV"}}}, "known_limit": "Our DFT code often warns that a k-mesh, which is shifted off Γ, lacks the crystal's symmetry. For 107 bulk crystals with that warning, the HSE06 gaps were within 0.1 eV of VASP's. Its effect on the slabs is untested.", "warnings": ["Nothing tests how far the two crystals would react in time, or whether this interface could be grown. Other faces, endings or oxygen contents can give very different values."], "caution": "Some of these results are doubtful; see the notes after them.", "substrate": {"formula": "Cu2ZnGeSe4", "space_group": "I-42m", "lattice_lengths_A": [5.562, 5.562, 11.136], "face": "(101)", "cells_in_the_ending": 1, "outer_planes_before_relaxing": "Se, Ge at 0.6 Å, Se at 1.2 Å, Cu at 1.8 Å", "on_the_relaxed_bare_face": "each element's outermost atom lies at a depth of 0.0 Å for Se, 1.1 Å for Ge, 1.7 Å for Cu and 3.0 Å for Zn", "hse06_gap_eV": 0.8, "r2scan_rvv10_gap_without_spin_orbit_coupling_eV": 0.11, "spin_orbit_coupling_included": true, "bare_ionisation_energy_eV": 5.72, "bare_electron_affinity_eV": 4.92}, "film": {"formula": "CdSe", "space_group": "P6_3mc", "lattice_lengths_A": [4.328, 4.328, 7.049], "face": "(11-20)", "cells_in_the_ending": 1, "outer_planes_before_relaxing": "Cd₂Se₂, Cd₂Se₂ at 2.2 Å", "on_the_relaxed_bare_face": "each element's outermost atom lies at a depth of 0.0 Å for Se and 0.7 Å for Cd", "note": "The lattice lengths are the unstrained crystal's, and the bare levels the strained film's.", "hse06_gap_eV": 1.46, "r2scan_rvv10_gap_without_spin_orbit_coupling_eV": 1.08, "spin_orbit_coupling_included": true, "bare_ionisation_energy_eV": 6.12, "bare_electron_affinity_eV": 4.66}, "fit": "2 cells of CdSe(11-20) on 3 of Cu₂ZnGeSe₄(101), with [0001] along [11-1], in 103.8 Å² and 208 atoms; the film is strained by +1.6% and −3.3% in the plane and +0.8% along its normal", "values": {"valence_offset_eV": -0.93, "conduction_offset_eV": -0.26, "work_of_separation_J_per_m2": 0.52, "shortest_distance_across_A": 2.39, "interface_dipole_eV": -0.52, "alignment": "staggered (type II), with the lower conduction edge in CdSe and the higher valence edge in Cu₂ZnGeSe₄"}, "standard_errors": {"work_of_separation_J_per_m2": 0.01, "valence_offset_eV": 0.33, "conduction_offset_eV": 0.33, "interface_dipole_eV": 0.33, "shortest_distance_across_A": 0.05}, "definitions": {"valence_offset_eV": "The film's valence edge less the substrate's.", "conduction_offset_eV": "The film's conduction edge less the substrate's.", "work_of_separation_J_per_m2": "The energy to part the interface into two relaxed slabs, with the film still strained.", "shortest_distance_across_A": "The shortest distance between an atom of the substrate and one of the film.", "interface_dipole_eV": "How far joining raises the film's levels against the substrate's, from where a common vacuum level puts them.", "standard_errors": "Rough allowances for tied endings, a field in a slab, charge in r²SCAN's bands or a semimetal's gap on the k-mesh. They aren't statistical, and leave out the method's own error."}, "search": ["the learned potential PET-MAD, with D3's dispersion, relaxed 32 placings of 2 pairs of endings, and has a work of separation of 0.53 J/m² for this one", "Cu₂ZnGeSe₄ ends, before relaxing and in one cell of its face, in Se, Ge at 0.6 Å, Se at 1.2 Å, Cu at 1.8 Å", "CdSe ends, before relaxing and in one cell of its face, in Cd₂Se₂, Cd₂Se₂ at 2.2 Å"], "other_endings": ["in the same DFT with Cu₂ZnGeSe₄ ending in Cu, Se at 0.6 Å, Zn at 1.2 Å, Se at 1.9 Å, which ranks 0.03 J/m² behind: valence offset −0.39 eV, conduction offset +0.27 eV, dipole +0.00 eV and work of separation 0.50 J/m², with a bare ionisation energy of 5.73 eV for Cu₂ZnGeSe₄ and Se–Cu nearest across (its joined cell's furthest atom, of Cd, moved 0.77 Å)", "another pair of endings ties with the first, in this ranking or in the potential's alone, so its values could have come first"], "bonding": "shortest distance across 2.39 Å (Se–Se, the film's atom first); contacts within 1.17 times their covalent radii and 0.7 Å of both atoms' shortest: Se–Se 1.0 per nm² at 2.39 Å, Se–Ge 1.9 per nm² at 2.44–2.49 Å, Cd–Se 3.9 per nm² at 2.62–2.81 Å", "structure": {"cell_A": [[-2.781, 6.224, 0.0], [-13.904, -6.224, 0.0], [0.0, 0.0, 61.44]], "symbols": "Cu Se Zn Se Cu Se Ge Se Cu Se Zn Se Cu Se Ge Se Cu Se Zn Se Cu Se Ge Se Cu Se Zn Se Cu Se Ge Se Cu Se Zn Se Cu Se Ge Se Cu Se Zn Se Cu Se Ge Se Cu Se Zn Se Cu Se Ge Se Cu Se Zn Se Cu Se Ge Se Cu Se Zn Se Cu Se Ge Se Cu Se Zn Se Cu Se Ge Se Cu Se Zn Se Cu Se Ge Se Cu Se Zn Se Cu Se Ge Se Cu Se Zn Se Cu Se Ge Se Cu Se Zn Se Cu Se Ge Se Cu Se Zn Se Cu Se Ge Se Cd Cd Se Se Cd Cd Se Se Cd Cd Se Se Cd Cd Se Se Cd Cd Se Se Cd Cd Se Se Cd Cd Se Se Cd Cd Se Se Cd Cd Se Se Cd Cd Se Se Cd Cd Se Se Cd Cd Se Se Cd Cd Se Se Cd Cd Se Se Cd Cd Se Se Cd Cd Se Se Cd Cd Se Se Cd Cd Se Se Cd Cd Se Se Cd Cd Se Se Cd Cd Se Se Cd Cd Se Se", "substrate_atoms": 120, "positions_from_the_learned_potential_A": [[-8.16, 3.06, 7.75], [-3.96, -1.66, 6.93], [-5.14, -0.29, 8.4], [-9.83, 1.98, 8.82], [-5.93, 3.89, 9.08], [-1.52, -0.62, 9.88], [-8.33, 1.33, 10.56], [-6.98, 3.21, 11.14], [-5.63, -1.17, 11.71], [-9.71, 0.59, 12.39], [-5.56, 2.51, 13.02], [-4.14, 4.43, 13.64], [-8.34, 0.02, 14.26], [-6.98, 1.85, 14.93], [-5.56, -2.47, 15.5], [-4.2, -0.58, 16.08], [-5.56, 1.26, 16.75], [-9.71, 3.07, 17.37], [-2.78, -1.23, 17.99], [-6.92, 0.69, 18.62], [-8.34, 2.5, 19.24], [-6.98, 4.34, 19.9], [-5.56, 0.01, 20.48], [-9.76, 1.91, 21.06], [-5.56, 3.74, 21.72], [-4.14, 5.56, 22.34], [-8.34, 1.25, 22.97], [-6.92, 3.18, 23.59], [-5.56, -1.24, 24.21], [-9.76, 0.6, 24.88], [-5.56, 2.5, 25.46], [-4.14, 4.37, 26.06], [-8.38, 0.01, 26.72], [-6.91, 1.8, 27.29], [-5.52, -2.46, 27.78], [-4.11, -0.61, 28.37], [-5.47, 1.15, 29.11], [-4.36, 3.16, 29.87], [-3.46, -1.41, 30.58], [-6.9, 0.46, 30.84], [-2.6, 3.06, 7.75], [-15.08, -1.66, 6.93], [-16.26, -0.29, 8.4], [-4.27, 1.98, 8.82], [-14.27, -2.33, 9.08], [-12.64, -0.62, 9.88], [-2.77, 1.33, 10.56], [-15.32, -3.01, 11.14], [-2.85, 5.06, 11.71], [-4.14, 0.59, 12.39], [-13.9, -3.72, 13.02], [-12.49, -1.79, 13.64], [-2.78, 0.02, 14.26], [-1.42, 1.85, 14.93], [-2.78, 3.75, 15.5], [-15.32, -0.58, 16.08], [-13.9, -4.96, 16.75], [-4.14, 3.07, 17.37], [-13.9, -1.23, 17.99], [-1.36, 0.69, 18.62], [-2.78, 2.5, 19.24], [-15.32, -1.89, 19.9], [-13.9, -6.21, 20.48], [-4.2, 1.91, 21.06], [-13.9, -2.48, 21.72], [-12.49, -0.67, 22.34], [-2.78, 1.25, 22.97], [-15.27, -3.05, 23.59], [-2.78, 4.99, 24.21], [-4.2, 0.6, 24.88], [-13.9, -3.73, 25.46], [-12.53, -1.87, 26.08], [-2.66, 0.05, 26.62], [-1.33, 1.87, 27.36], [-2.79, 3.76, 28.07], [-15.26, -0.49, 28.67], [-13.9, -4.86, 29.31], [-12.59, -3.01, 30.12], [-13.75, -0.92, 30.52], [-1.48, 0.2, 30.84], [-10.94, -3.16, 7.75], [-9.52, -1.66, 6.93], [-10.7, -0.29, 8.4], [-12.61, -4.24, 8.82], [-8.71, -2.33, 9.08], [-7.08, -0.62, 9.88], [-11.11, -4.89, 10.56], [-9.76, -3.01, 11.14], [-11.19, -1.17, 11.71], [-15.27, 0.59, 12.39], [-8.34, -3.72, 13.02], [-6.92, -1.79, 13.64], [-13.9, 0.02, 14.26], [-12.54, 1.85, 14.93], [-11.12, -2.47, 15.5], [-9.76, -0.58, 16.08], [-11.12, 1.26, 16.75], [-12.49, -3.15, 17.37], [-8.34, -1.23, 17.99], [-12.49, 0.69, 18.62], [-11.12, -3.72, 19.24], [-9.76, -1.89, 19.9], [-11.12, 0.01, 20.48], [-12.54, -4.32, 21.06], [-8.34, -2.48, 21.72], [-6.92, -0.67, 22.34], [-11.12, -4.97, 22.97], [-9.71, -3.05, 23.59], [-11.12, -1.24, 24.21], [-15.32, 0.6, 24.88], [-8.34, -3.73, 25.46], [-7.03, -1.81, 25.97], [-13.95, -0.05, 26.73], [-12.47, 1.74, 27.3], [-11.12, -2.61, 27.98], [-9.76, -0.69, 28.53], [-11.05, 1.22, 29.16], [-9.58, 2.99, 29.67], [-8.14, -1.39, 30.16], [-12.51, 1.01, 30.99], [-6.51, -1.84, 53.8], [-9.41, 0.59, 53.8], [-7.78, 2.43, 54.51], [-8.97, -1.84, 54.51], [-9.72, -2.92, 52.25], [-6.46, 2.27, 52.25], [-11.4, 0.89, 52.12], [-5.4, -0.16, 52.13], [-6.25, -1.39, 49.94], [-9.91, 0.71, 49.94], [-7.92, 2.44, 50.01], [-8.88, -1.72, 50.01], [-9.72, -2.91, 47.81], [-6.47, 2.28, 47.81], [-11.43, 0.91, 47.81], [-5.4, -0.13, 47.81], [-6.25, -1.35, 45.63], [-9.95, 0.73, 45.63], [-7.95, 2.46, 45.63], [-8.87, -1.68, 45.63], [-9.72, -2.91, 43.44], [-6.47, 2.28, 43.44], [-11.43, 0.91, 43.44], [-5.4, -0.13, 43.44], [-6.25, -1.35, 41.26], [-9.95, 0.73, 41.26], [-7.95, 2.46, 41.26], [-8.87, -1.68, 41.26], [-9.72, -2.91, 39.08], [-6.47, 2.28, 39.08], [-11.43, 0.91, 39.08], [-5.4, -0.13, 39.08], [-6.26, -1.32, 36.92], [-9.95, 0.73, 36.93], [-8.02, 2.5, 37.0], [-8.87, -1.68, 36.87], [-9.67, -3.0, 34.75], [-6.69, 2.41, 34.75], [-11.48, 0.81, 34.79], [-5.41, 0.09, 34.87], [-6.56, -1.21, 32.93], [-10.13, 0.8, 32.51], [-8.32, 2.67, 32.8], [-9.31, -1.74, 32.31], [-13.46, -4.95, 53.8], [-2.46, 3.7, 53.8], [-14.73, -0.68, 54.51], [-2.02, 1.27, 54.51], [-2.76, 0.19, 52.25], [-13.42, -0.84, 52.25], [-4.45, 4.0, 52.12], [-12.36, -3.28, 52.13], [-13.21, -4.5, 49.94], [-2.96, 3.82, 49.94], [-14.87, -0.67, 50.01], [-1.93, 1.39, 50.01], [-2.77, 0.2, 47.81], [-13.42, -0.83, 47.81], [-4.48, 4.02, 47.81], [-12.35, -3.24, 47.81], [-13.2, -4.46, 45.63], [-3.0, 3.84, 45.63], [-14.9, -0.65, 45.63], [-1.92, 1.43, 45.63], [-2.77, 0.2, 43.44], [-13.42, -0.83, 43.44], [-4.48, 4.02, 43.44], [-12.35, -3.24, 43.44], [-13.2, -4.46, 41.26], [-3.0, 3.84, 41.26], [-14.9, -0.65, 41.26], [-1.92, 1.43, 41.26], [-2.77, 0.2, 39.08], [-13.42, -0.83, 39.08], [-4.48, 4.02, 39.08], [-12.35, -3.24, 39.08], [-13.2, -4.51, 36.93], [-3.08, 3.8, 36.85], [-14.95, -0.72, 36.89], [-1.92, 1.42, 36.88], [-2.77, 0.14, 34.74], [-13.42, -0.93, 34.77], [-4.51, 3.96, 34.58], [-12.29, -3.31, 34.71], [-12.77, -4.47, 32.42], [-3.31, 3.74, 32.22], [-15.04, -0.89, 32.57], [-1.68, 1.6, 32.76]], "relaxed_positions_A": [[-8.16, 3.06, 7.75], [-3.96, -1.66, 6.93], [-5.14, -0.29, 8.4], [-9.83, 1.98, 8.82], [-5.93, 3.89, 9.08], [-1.52, -0.62, 9.88], [-8.33, 1.33, 10.56], [-6.98, 3.21, 11.14], [-5.63, -1.17, 11.71], [-9.71, 0.59, 12.39], [-5.56, 2.51, 13.02], [-4.14, 4.43, 13.64], [-8.34, 0.02, 14.26], [-6.98, 1.85, 14.93], [-5.56, -2.47, 15.5], [-4.2, -0.58, 16.08], [-5.56, 1.26, 16.75], [-9.71, 3.07, 17.37], [-2.78, -1.23, 17.99], [-6.92, 0.69, 18.62], [-8.34, 2.5, 19.24], [-6.98, 4.34, 19.9], [-5.56, 0.01, 20.48], [-9.76, 1.91, 21.06], [-5.56, 3.74, 21.72], [-4.14, 5.56, 22.34], [-8.34, 1.25, 22.97], [-6.92, 3.18, 23.59], [-5.56, -1.24, 24.21], [-9.76, 0.6, 24.88], [-5.56, 2.5, 25.46], [-4.15, 4.37, 26.05], [-8.37, 0.01, 26.73], [-6.91, 1.8, 27.3], [-5.53, -2.45, 27.78], [-4.11, -0.6, 28.39], [-5.49, 1.15, 29.13], [-4.36, 3.13, 29.88], [-3.44, -1.41, 30.59], [-6.98, 0.49, 30.83], [-2.6, 3.06, 7.75], [-15.08, -1.66, 6.93], [-16.26, -0.29, 8.4], [-4.27, 1.98, 8.82], [-14.27, -2.33, 9.08], [-12.64, -0.62, 9.88], [-2.77, 1.33, 10.56], [-15.32, -3.01, 11.14], [-2.85, 5.06, 11.71], [-4.14, 0.59, 12.39], [-13.9, -3.72, 13.02], [-12.49, -1.79, 13.64], [-2.78, 0.02, 14.26], [-1.42, 1.85, 14.93], [-2.78, 3.75, 15.5], [-15.32, -0.58, 16.08], [-13.9, -4.96, 16.75], [-4.14, 3.07, 17.37], [-13.9, -1.23, 17.99], [-1.36, 0.69, 18.62], [-2.78, 2.5, 19.24], [-15.32, -1.89, 19.9], [-13.9, -6.21, 20.48], [-4.2, 1.91, 21.06], [-13.9, -2.48, 21.72], [-12.49, -0.67, 22.34], [-2.78, 1.25, 22.97], [-15.27, -3.05, 23.59], [-2.78, 4.99, 24.21], [-4.2, 0.6, 24.88], [-13.9, -3.73, 25.46], [-12.54, -1.85, 26.08], [-2.66, 0.05, 26.63], [-1.34, 1.87, 27.36], [-2.82, 3.76, 28.06], [-15.27, -0.49, 28.68], [-13.89, -4.83, 29.27], [-12.58, -3.01, 30.13], [-13.76, -0.93, 30.52], [-1.45, 0.21, 30.84], [-10.94, -3.16, 7.75], [-9.52, -1.66, 6.93], [-10.7, -0.29, 8.4], [-12.61, -4.24, 8.82], [-8.71, -2.33, 9.08], [-7.08, -0.62, 9.88], [-11.11, -4.89, 10.56], [-9.76, -3.01, 11.14], [-11.19, -1.17, 11.71], [-15.27, 0.59, 12.39], [-8.34, -3.72, 13.02], [-6.92, -1.79, 13.64], [-13.9, 0.02, 14.26], [-12.54, 1.85, 14.93], [-11.12, -2.47, 15.5], [-9.76, -0.58, 16.08], [-11.12, 1.26, 16.75], [-12.49, -3.15, 17.37], [-8.34, -1.23, 17.99], [-12.49, 0.69, 18.62], [-11.12, -3.72, 19.24], [-9.76, -1.89, 19.9], [-11.12, 0.01, 20.48], [-12.54, -4.32, 21.06], [-8.34, -2.48, 21.72], [-6.92, -0.67, 22.34], [-11.12, -4.97, 22.97], [-9.71, -3.05, 23.59], [-11.12, -1.24, 24.21], [-15.32, 0.6, 24.88], [-8.34, -3.73, 25.46], [-7.03, -1.81, 25.97], [-13.96, -0.04, 26.74], [-12.47, 1.74, 27.31], [-11.12, -2.61, 27.93], [-9.78, -0.67, 28.53], [-11.04, 1.25, 29.17], [-9.57, 3.0, 29.71], [-8.17, -1.39, 30.15], [-12.53, 1.02, 31.0], [-6.49, -1.84, 53.8], [-9.4, 0.59, 53.8], [-7.76, 2.43, 54.5], [-8.96, -1.84, 54.51], [-9.7, -2.92, 52.25], [-6.45, 2.27, 52.25], [-11.38, 0.89, 52.12], [-5.39, -0.17, 52.13], [-6.24, -1.39, 49.94], [-9.9, 0.71, 49.94], [-7.91, 2.44, 50.01], [-8.86, -1.72, 50.01], [-9.71, -2.91, 47.81], [-6.45, 2.28, 47.81], [-11.41, 0.91, 47.81], [-5.38, -0.13, 47.81], [-6.23, -1.36, 45.62], [-9.93, 0.72, 45.62], [-7.93, 2.46, 45.62], [-8.86, -1.69, 45.62], [-9.71, -2.91, 43.44], [-6.45, 2.28, 43.44], [-11.41, 0.91, 43.44], [-5.38, -0.13, 43.44], [-6.23, -1.36, 41.26], [-9.93, 0.72, 41.26], [-7.93, 2.46, 41.26], [-8.86, -1.69, 41.26], [-9.71, -2.91, 39.08], [-6.45, 2.28, 39.08], [-11.41, 0.91, 39.08], [-5.38, -0.13, 39.08], [-6.25, -1.32, 36.9], [-9.94, 0.73, 36.9], [-8.02, 2.5, 37.03], [-8.87, -1.68, 36.87], [-9.65, -2.99, 34.74], [-6.67, 2.42, 34.77], [-11.48, 0.81, 34.79], [-5.39, 0.1, 34.88], [-6.57, -1.16, 32.91], [-10.13, 0.81, 32.46], [-8.38, 2.7, 32.89], [-9.35, -1.74, 32.31], [-13.44, -4.95, 53.8], [-2.44, 3.7, 53.8], [-14.71, -0.68, 54.5], [-2.01, 1.27, 54.51], [-2.75, 0.19, 52.25], [-13.4, -0.85, 52.25], [-4.43, 4.0, 52.12], [-12.34, -3.28, 52.13], [-13.19, -4.5, 49.94], [-2.95, 3.82, 49.94], [-14.86, -0.67, 50.01], [-1.91, 1.39, 50.01], [-2.76, 0.2, 47.81], [-13.41, -0.83, 47.81], [-4.46, 4.02, 47.81], [-12.33, -3.24, 47.81], [-13.18, -4.47, 45.62], [-2.98, 3.84, 45.62], [-14.89, -0.65, 45.62], [-1.91, 1.43, 45.62], [-2.76, 0.2, 43.44], [-13.41, -0.83, 43.44], [-4.46, 4.02, 43.44], [-12.33, -3.24, 43.44], [-13.18, -4.47, 41.26], [-2.98, 3.84, 41.26], [-14.89, -0.65, 41.26], [-1.91, 1.43, 41.26], [-2.76, 0.2, 39.08], [-13.41, -0.83, 39.08], [-4.46, 4.02, 39.08], [-12.33, -3.24, 39.08], [-13.19, -4.51, 36.91], [-3.07, 3.8, 36.83], [-14.94, -0.72, 36.9], [-1.91, 1.42, 36.89], [-2.75, 0.15, 34.72], [-13.42, -0.92, 34.76], [-4.5, 3.98, 34.58], [-12.28, -3.3, 34.72], [-12.74, -4.45, 32.41], [-3.31, 3.75, 32.21], [-15.05, -0.88, 32.59], [-1.66, 1.62, 32.76]], "largest_force_eV_per_A": 0.041}, "notes_on_the_results": {"warnings": ["In r²SCAN's narrower gaps the two crystals' bands overlap, so charge that passes between them may make the offsets too small."]}, "run_times": ["structure search with the learned potential PET-MAD and D3 (208 atoms): 373 s on 16 vCPUs (AMD EPYC).", "r²SCAN+rVV10 potentials and edges of a bulk crystal in our DFT code, 2 runs (4 to 8 atoms): 6 to 9 s each on 16 vCPUs (AMD EPYC, Intel Xeon).", "HSE06 band edges of a bulk crystal in our DFT code, 2 runs (4 to 8 atoms): 12 to 26 s each on 16 vCPUs (AMD EPYC, Intel Xeon).", "r²SCAN+rVV10 relaxation of a slab in our DFT code, 2 runs (208 atoms): 616 to 1,047 s each on 60 vCPUs (Intel Xeon).", "r²SCAN+rVV10 single point of a slab in our DFT code, 2 runs (208 atoms): 341 to 497 s each on 60 vCPUs (Intel Xeon).", "r²SCAN+rVV10 relaxation of a slab in our DFT code, 3 runs (88 to 120 atoms): 137 to 849 s each on 16 vCPUs (Intel Xeon).", "r²SCAN+rVV10 single point of a slab in our DFT code, 3 runs (88 to 120 atoms): 223 to 282 s each on 16 vCPUs (Intel Xeon)."]}